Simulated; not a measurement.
{"series": "Adsorption of fluorinating gases on hydroxylated hexagonal La₂O₃(0001), with 10.0 OH per nm²", "what_changes": "the gas", "about": "These values are gathered from the members' own records, and the series may have further members that aren't given here. A pair of members is compared in the methods that have both. The methods disagree on it if two put it in opposite orders, each by more than any stated margin, and it's otherwise too close to tell if one is within that margin. Signs are counted likewise. A percentage is null where the mean size is within the margin. Agreement between methods doesn't show that they're right.", "quantities": [{"quantity": "adsorption energy, in eV", "methods_and_checks": ["Plane-wave PAW DFT, with one adsorbate in a periodic slab's cell. A learned potential proposed the poses, r²SCAN+rVV10 relaxed the best, and the other functionals took its lowest structure, which they relaxed again on metals and left as it was elsewhere, so another form may be lower in them. Each value is for the lowest structure found in which the adsorbate stays whole, counted from the clean slab and the free adsorbate, and is negative for binding. A member that reacted in every start, or in effect in its lowest structure, is missing. Reactions weren't searched for and no barrier was calculated, so a member with no remark on a lower product may be only metastable too. Members can also differ in their cell, as each one's coverage shows, and unlike surfaces in their slab's thickness and in how fully they're ended."], "members": [{"member": "HF", "note": "0.8 per nm²; hydrogen-bonded; counted from a metastable form of the clean slab; the search also met a lower product of a reaction, at -1.75 eV in r²SCAN+rVV10; its class is unchecked against measurements", "r²SCAN+rVV10": -1.08, "rev-vdW-DF2": -1.01, "RPBE-D3": -0.99, "HSE06-D3": -1.05, "ωB97M-V": -0.96}, {"member": "NF3", "note": "0.8 per nm²; N partly bonded to the surface's La at 3.21 Å; counted from a metastable form of the clean slab; the search also met a lower product of a reaction, at -0.79 eV in r²SCAN+rVV10; its class is unchecked against measurements", "r²SCAN+rVV10": -0.34, "rev-vdW-DF2": -0.2, "RPBE-D3": -0.12, "HSE06-D3": -0.21, "ωB97M-V": -0.29}, {"member": "SF6", "note": "0.8 per nm²; F partly bonded to the surface's La at 3.15 Å; counted from a metastable form of the clean slab; the search also met a lower product of a reaction, at -1.89 eV in r²SCAN+rVV10; its class is unchecked against measurements", "r²SCAN+rVV10": -0.38, "rev-vdW-DF2": -0.23, "RPBE-D3": -0.25, "HSE06-D3": -0.35, "ωB97M-V": -0.35}, {"member": "ClF3", "note": "0.8 per nm²; F bonded to the surface's La at 2.61 Å, hydrogen-bonded; counted from a metastable form of the clean slab; the search also met a lower product of a reaction, at -4.95 eV in r²SCAN+rVV10; its class is unchecked against measurements", "r²SCAN+rVV10": -2.09, "rev-vdW-DF2": -1.99, "RPBE-D3": -1.63, "HSE06-D3": -1.73, "ωB97M-V": -1.49}, {"member": "XeF2", "note": "0.8 per nm²; Xe partly bonded to the surface's La at 4.10 Å, hydrogen-bonded; counted from a metastable form of the clean slab; the search also met a lower product of a reaction, at -4.72 eV in r²SCAN+rVV10; its class is unchecked against measurements", "r²SCAN+rVV10": -0.48, "rev-vdW-DF2": -0.36, "RPBE-D3": -0.4, "HSE06-D3": -0.48, "ωB97M-V": -0.46}], "agreement": {"margin": 0.05, "all methods": {"on_each_member's_sign": {"agree": 5, "disagree": 0}, "on_each_pair's_order": {"agree": 9, "disagree": 0, "too_close_to_tell": 1}}, "rev-vdW-DF2 against r²SCAN+rVV10": {"on_each_member's_sign": {"agree": 5, "disagree": 0}, "on_each_pair's_order": {"agree": 9, "disagree": 0, "too_close_to_tell": 1}, "mean_difference": 0.116, "mean_absolute_difference_as_percent_of_the_mean_size": 13.3, "mean_absolute_difference_in_changes_between_members_as_percent_of_their_mean_size": 4.8}, "RPBE-D3 against r²SCAN+rVV10": {"on_each_member's_sign": {"agree": 5, "disagree": 0}, "on_each_pair's_order": {"agree": 9, "disagree": 0, "too_close_to_tell": 1}, "mean_difference": 0.196, "mean_absolute_difference_as_percent_of_the_mean_size": 22.4, "mean_absolute_difference_in_changes_between_members_as_percent_of_their_mean_size": 21.2}, "HSE06-D3 against r²SCAN+rVV10": {"on_each_member's_sign": {"agree": 5, "disagree": 0}, "on_each_pair's_order": {"agree": 9, "disagree": 0, "too_close_to_tell": 1}, "mean_difference": 0.11, "mean_absolute_difference_as_percent_of_the_mean_size": 12.6, "mean_absolute_difference_in_changes_between_members_as_percent_of_their_mean_size": 19.5}, "ωB97M-V against r²SCAN+rVV10": {"on_each_member's_sign": {"agree": 5, "disagree": 0}, "on_each_pair's_order": {"agree": 9, "disagree": 0, "too_close_to_tell": 1}, "mean_difference": 0.164, "mean_absolute_difference_as_percent_of_the_mean_size": 18.8, "mean_absolute_difference_in_changes_between_members_as_percent_of_their_mean_size": 29.8}}}]}